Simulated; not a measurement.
{"series": "Guests in Ta₄N₅, on the Ta site", "what_changes": "the guest", "about": "These values are gathered from the members' own records, and the series may have further members that aren't given here. A pair of members is compared in the methods that have both. The methods disagree on it if two put it in opposite orders, each by more than any stated margin, and it's otherwise too close to tell if one is within that margin. Signs are counted likewise. A percentage is null where the mean size is within the margin. Agreement between methods doesn't show that they're right.", "quantities": [{"quantity": "the solution energy from the guest's element, with the replaced atom going to its own pure element, in eV", "methods_and_checks": ["Calculated in the DFT code at 0 K, at r²SCAN's structures, which began from a learned potential's search. The other methods are single points. These solution energies haven't been checked against measurements."], "members": [{"member": "Li", "r²SCAN": -0.07, "PBEsol": 0.76, "RPBE": 0.06, "optB86b-vdW": 0.45}, {"member": "Be", "r²SCAN": 1.17, "PBEsol": 1.78, "RPBE": 1.18, "optB86b-vdW": 1.51}, {"member": "Na", "r²SCAN": 1.46, "PBEsol": 2.4, "RPBE": 1.8, "optB86b-vdW": 2.01}, {"member": "Mg", "r²SCAN": -0.14, "PBEsol": 0.62, "RPBE": 0.15, "optB86b-vdW": 0.3}, {"member": "Al", "r²SCAN": 0.25, "PBEsol": 0.74, "RPBE": 0.48, "optB86b-vdW": 0.54}, {"member": "Si", "r²SCAN": 2.66, "PBEsol": 2.61, "RPBE": 2.63, "optB86b-vdW": 2.72}, {"member": "K", "r²SCAN": 5.11, "PBEsol": 5.6, "RPBE": 5.27, "optB86b-vdW": 5.21}, {"member": "Ca", "r²SCAN": 0.4, "PBEsol": 0.96, "RPBE": 0.71, "optB86b-vdW": 0.62}, {"member": "Sc", "r²SCAN": -2.1, "PBEsol": -1.58, "RPBE": -1.73, "optB86b-vdW": -1.78}, {"member": "Ti", "r²SCAN": -1.54, "PBEsol": -1.26, "RPBE": -1.32, "optB86b-vdW": -1.34}, {"member": "V", "r²SCAN": -0.09, "PBEsol": 0.41, "RPBE": 0.2, "optB86b-vdW": 0.32}, {"member": "Cr", "r²SCAN": 1.15, "PBEsol": 2.08, "RPBE": 1.58, "optB86b-vdW": 1.87}, {"member": "Mn", "r²SCAN": 1.51, "PBEsol": 2.57, "RPBE": 1.88, "optB86b-vdW": 2.31}, {"member": "Fe", "r²SCAN": 2.3, "PBEsol": 3.11, "RPBE": 2.51, "optB86b-vdW": 2.89}, {"member": "Co", "r²SCAN": 2.56, "PBEsol": 3.54, "RPBE": 2.88, "optB86b-vdW": 3.31}, {"member": "Ni", "r²SCAN": 3.01, "PBEsol": 3.61, "RPBE": 3.04, "optB86b-vdW": 3.43}, {"member": "Cu", "r²SCAN": 3.31, "PBEsol": 3.88, "RPBE": 3.28, "optB86b-vdW": 3.68}, {"member": "Zn", "r²SCAN": 2.59, "PBEsol": 3.29, "RPBE": 2.79, "optB86b-vdW": 3.09}, {"member": "Ga", "r²SCAN": 2.92, "PBEsol": 3.35, "RPBE": 3.07, "optB86b-vdW": 3.28}, {"member": "Ge", "r²SCAN": 4.64, "PBEsol": 4.58, "RPBE": 4.44, "optB86b-vdW": 4.61}, {"member": "Y", "r²SCAN": -0.51, "PBEsol": -0.06, "RPBE": -0.33, "optB86b-vdW": -0.29}, {"member": "Zr", "r²SCAN": -1.33, "PBEsol": -1.09, "RPBE": -1.2, "optB86b-vdW": -1.19}, {"member": "Nb", "r²SCAN": -0.04, "PBEsol": 0.06, "RPBE": -0.01, "optB86b-vdW": 0.03}, {"member": "Mo", "r²SCAN": 1.71, "PBEsol": 1.77, "RPBE": 1.67, "optB86b-vdW": 1.73}, {"member": "Ru", "r²SCAN": 3.74, "PBEsol": 4.04, "RPBE": 3.74, "optB86b-vdW": 3.93}, {"member": "Rh", "r²SCAN": 4.31, "PBEsol": 4.96, "RPBE": 4.36, "optB86b-vdW": 4.78}, {"member": "Ag", "r²SCAN": 5.07, "PBEsol": 5.58, "RPBE": 4.99, "optB86b-vdW": 5.39}, {"member": "Cd", "r²SCAN": 4.47, "PBEsol": 5.19, "RPBE": 4.66, "optB86b-vdW": 4.97}, {"member": "In", "r²SCAN": 4.25, "PBEsol": 4.9, "RPBE": 4.55, "optB86b-vdW": 4.78}, {"member": "Sn", "r²SCAN": 5.08, "PBEsol": 5.43, "RPBE": 5.17, "optB86b-vdW": 5.4}, {"member": "Sb", "r²SCAN": 6.74, "PBEsol": 6.64, "RPBE": 6.47, "optB86b-vdW": 6.7}, {"member": "La", "r²SCAN": 2.47, "PBEsol": 2.78, "RPBE": 2.25, "optB86b-vdW": 2.52}, {"member": "Hf", "r²SCAN": -1.47, "PBEsol": -1.2, "RPBE": -1.25, "optB86b-vdW": -1.28}, {"member": "W", "r²SCAN": 2.21, "PBEsol": 2.11, "RPBE": 2.09, "optB86b-vdW": 2.11}, {"member": "Re", "r²SCAN": 3.35, "PBEsol": 3.41, "RPBE": 3.29, "optB86b-vdW": 3.38}, {"member": "Os", "r²SCAN": 4.61, "PBEsol": 4.75, "RPBE": 4.52, "optB86b-vdW": 4.68}, {"member": "Ir", "r²SCAN": 5.4, "PBEsol": 5.93, "RPBE": 5.16, "optB86b-vdW": 5.69}, {"member": "Pt", "r²SCAN": 5.17, "PBEsol": 5.8, "RPBE": 4.98, "optB86b-vdW": 5.54}, {"member": "Au", "r²SCAN": 6.16, "PBEsol": 6.76, "RPBE": 5.93, "optB86b-vdW": 6.49}, {"member": "Bi", "r²SCAN": 7.74, "PBEsol": 7.78, "RPBE": 7.28, "optB86b-vdW": 7.62}], "agreement": {"margin": 0.05, "PBEsol against r²SCAN": {"on_each_member's_sign": {"agree": 36, "disagree": 3, "too_close_to_tell": 1}, "on_each_pair's_order": {"agree": 743, "disagree": 21, "too_close_to_tell": 16}, "mean_difference": 0.459, "mean_absolute_difference_as_percent_of_the_mean_size": 16.5, "mean_absolute_difference_in_changes_between_members_as_percent_of_their_mean_size": 12.6}, "RPBE against r²SCAN": {"on_each_member's_sign": {"agree": 36, "disagree": 3, "too_close_to_tell": 1}, "on_each_pair's_order": {"agree": 749, "disagree": 14, "too_close_to_tell": 17}, "mean_difference": 0.0747, "mean_absolute_difference_as_percent_of_the_mean_size": 6.5, "mean_absolute_difference_in_changes_between_members_as_percent_of_their_mean_size": 8.6}, "optB86b-vdW against r²SCAN": {"on_each_member's_sign": {"agree": 36, "disagree": 3, "too_close_to_tell": 1}, "on_each_pair's_order": {"agree": 750, "disagree": 15, "too_close_to_tell": 15}, "mean_difference": 0.295, "mean_absolute_difference_as_percent_of_the_mean_size": 10.8, "mean_absolute_difference_in_changes_between_members_as_percent_of_their_mean_size": 9.4}}}]}